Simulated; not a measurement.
{"formula": "Sc2Pt2Ga", "space_group": "Immm", "property": "orbital make-up of the electronic states", "method": {"name": "r²SCAN, with Löwdin's projections of the states", "program": "our DFT code", "known_error": "In our tests on 61 crystals, our DFT code and VASP agreed within 0.05 eV on a centre and 1 point on a share nine times in ten, but another choice of orbitals often changes a share by 10 to 60% of itself, and typically moves a centre by 0.1 eV, or by 0.3 for an early metal's d and 0.7 for a metal's p."}, "notes": ["Our DFT code projects the states on free atoms' orbitals, made orthogonal by Löwdin's method, and our own script averages over energy, so counts and shares are approximate.", "A shell's centre is the mean energy of the middle 80% of its filled states, over all its element's atoms, and its marks are the means around their 10% and 90% points. Its count includes its share of the bonds, so a formally empty shell has one too.", "Energies are from the Fermi level, and states are counted down to −12 eV, or −17 for Sc 3d, Ga 4s and Ga 4p. A shell may have gaps between its marks, so its centre is a mean and needn't be a level. Weight in a distant band can pull a mark far out, and the centre too.", "Densities of states are of both spins, and are converged to about 5%, except beside narrow peaks and in dips. Those at the Fermi level are averaged over about 0.1 eV, so beside a steep edge they take in its tail.", "The rest of the states lies in shells that aren't named, such as most elements' outer s, or in no orbital, as between the atoms. Most metals' empty p shells aren't projected on, so their neighbours' counts and shares take in part of that weight.", "The d shell of Sc is wide enough to take in part of the neighbours' states, so its weight in the filled states and at the Fermi level can be too high.", "These states are calculated without spin–orbit coupling, which would split Pt 5d."], "structure": {"cell": {"a": 4.255, "b": 5.489, "c": 7.773}, "sites": [["Sc", "4i", 0, 0, 0.3024], ["Pt", "4g", 0, 0.2618, 0], ["Ga", "2b", 0, 0.5, 0.5]], "relaxed_in": "r²SCAN", "starting_structure": "a guess, made by putting other elements into a known structure and scaling its cell"}, "values": {"filled_shells": {"Sc 3d": {"electrons_per_atom": 1.7, "centre_eV": -2.59, "lower_mark_eV": -5.6, "upper_mark_eV": -0.3}, "Pt 5d": {"electrons_per_atom": 8.9, "centre_eV": -4.12, "lower_mark_eV": -5.6, "upper_mark_eV": -2.4}, "Ga 4s": {"electrons_per_atom": 1.3, "centre_eV": -7.17, "lower_mark_eV": -9.0, "upper_mark_eV": -2.1}, "Ga 4p": {"electrons_per_atom": 2.6, "centre_eV": -3.31, "lower_mark_eV": -6.3, "upper_mark_eV": -0.4}}, "states_at_the_fermi_level_per_eV_per_atom": 0.51, "mean_states_per_eV_per_atom_in_ranges_from_the_fermi_level": {"−1.5 to 0 eV": 0.46, "−0.3 to 0 eV": 0.55, "0 to 0.3 eV": 0.7, "0 to 1.5 eV": 0.85}, "shares_at_the_fermi_level_percent": {"Sc 3d": 53, "Ga 4p": 20, "Pt 5d": 12, "Ga 4s": 1, "the rest": 14}, "states_at_the_fermi_level_per_eV_per_atom_of_its_element": {"Sc 3d": 0.68, "Pt 5d": 0.15, "Ga 4s": 0.029, "Ga 4p": 0.51}}, "ground_state": {"method": "r²SCAN", "program": "our DFT code", "energy_above_hull_meV_per_atom": 72, "magnetic_order": "none"}, "notes_on_the_results": {"notes": ["Within 1.5 eV of the Fermi level the density of states, per eV and atom and averaged over about 0.1 eV, is highest (1.14) at +1.40 eV. Within 1.5 eV of the Fermi level it is lowest (0.38) at −0.70 eV."]}, "run_times": {"this_property": ["Our DFT code, r²SCAN single point with density of states (5 atoms, 10×10×10 k-mesh, 18×18×18 k-mesh for the density of states): 22 s on 16 vCPUs (AMD EPYC)."]}}